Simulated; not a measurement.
{"material": "Ibam SiS₂(010) on I4₁/amd TiO₂(112)", "family": "junctions of semiconductors and insulators", "design": {"substrate": "TiO2 I4_1/amd", "film": "SiS2", "fit": 1}, "method": "One abrupt interface between two stoichiometric slabs in vacuum, at 0 K, with the film strained to the substrate. Indices are on the axes of each space group's standard setting. Each crystal was relaxed beforehand in r²SCAN+rVV10 in VASP. The learned potential PET-MAD ranked its faces and endings, and with D3 chose the arrangement, and but for magnetic metals and some other magnets set the film's thinning and inner displacements and each slab's far face, which DFT holds as they are. r²SCAN+rVV10 in our DFT code (PAW, 480 eV, dipole correction) relaxed up to 6 Å on each side of the interface, and the same atoms of each slab alone, for up to three pairs of endings. The values are those of the pair with the highest work of separation less the cost of its two cuts, which is the potential's less what the bare slabs gain in DFT. Band edges are those of the unstrained bulk crystals in HSE06, plus any spin–orbit shift from r²SCAN in VASP, lined up by the atoms' potentials in each slab's middle, and followed to the interface along any field there.", "check_against_measurements": {"summary": "The valence offsets were compared with published measurements on 103 pairs, whatever face was measured, and the conduction offsets on 40, many of them derived from measured gaps. They were 0.91 and 0.93 eV off (root mean square). Half of the valence offsets were within 0.38 eV, but 19 missed by over 1 eV, and the worst by 3.9 eV. Sorted afterwards, those with a face that is said to be made neutral by a partly filled plane, or with a warning of a field, did no better than predicting no change, and those with a gap of over 6 eV were about 1.2 eV off. The work and the dipole are unchecked. About a fifth of the library was added after this comparison: most of its magnets, ordered alloys and semimetals, every crystal of over 24 atoms, and those with Pr, Nd or a noble gas.", "properties": {"valence offset": {"bar": "missed, with a mean error in a change of 0.92 eV, against a bar of 0.35 and 1.76 for predicting no change", "least_change_taken_as_resolved": "0.95 eV"}, "conduction offset": {"bar": "missed, with a mean error in a change of 0.70 eV, against a bar of 0.35 and 1.42 for predicting no change", "least_change_taken_as_resolved": "0.95 eV"}}}, "known_limit": "Our DFT code often warns that a k-mesh, which is shifted off Γ, lacks the crystal's symmetry. For 107 bulk crystals with that warning, the HSE06 gaps were within 0.1 eV of VASP's. Its effect on the slabs is untested.", "warnings": ["Nothing tests how far the two crystals would react in time, or whether this interface could be grown. Other faces, endings or oxygen contents can give very different values."], "substrate": {"formula": "TiO2", "space_group": "I4_1/amd", "lattice_lengths_A": [3.785, 3.785, 9.516], "face": "(112)", "cells_in_the_ending": 1, "outer_planes_before_relaxing": "O₂, Ti₂ at 1.0 Å, O₂ at 1.9 Å, O₂ at 2.3 Å", "on_the_relaxed_bare_face": "each element's outermost atom lies at a depth of 0.0 Å for O and 1.0 Å for Ti", "hse06_gap_eV": 3.59, "r2scan_rvv10_gap_without_spin_orbit_coupling_eV": 2.48, "spin_orbit_coupling_included": false, "bare_ionisation_energy_eV": 8.77, "bare_electron_affinity_eV": 5.17}, "film": {"formula": "SiS2", "space_group": "Ibam", "lattice_lengths_A": [5.58, 9.494, 5.525], "face": "(010)", "cells_in_the_ending": 1, "outer_planes_before_relaxing": "S₂, Si₂ at 1.1 Å, S₂ at 2.3 Å", "on_the_relaxed_bare_face": "each element's outermost atom lies at a depth of 0.0 Å for S and 1.2 Å for Si", "note": "The lattice lengths are the unstrained crystal's, and the bare levels the strained film's.", "hse06_gap_eV": 3.88, "r2scan_rvv10_gap_without_spin_orbit_coupling_eV": 3.13, "spin_orbit_coupling_included": false, "bare_ionisation_energy_eV": 6.84, "bare_electron_affinity_eV": 2.96}, "fit": "1 cell of SiS₂(010) on 1 of TiO₂(112), with [001] along [1-10], in 29.2 Å² and 72 atoms; the film is strained by −2.1% and −3.1% in the plane and +3.5% along its normal", "values": {"valence_offset_eV": 1.43, "conduction_offset_eV": 1.71, "work_of_separation_J_per_m2": 0.26, "shortest_distance_across_A": 2.95, "interface_dipole_eV": -0.5, "alignment": "staggered (type II), with the lower conduction edge in TiO₂ and the higher valence edge in SiS₂"}, "standard_errors": {}, "definitions": {"valence_offset_eV": "The film's valence edge less the substrate's.", "conduction_offset_eV": "The film's conduction edge less the substrate's.", "work_of_separation_J_per_m2": "The energy to part the interface into two relaxed slabs, with the film still strained.", "shortest_distance_across_A": "The shortest distance between an atom of the substrate and one of the film.", "interface_dipole_eV": "How far joining raises the film's levels against the substrate's, from where a common vacuum level puts them."}, "search": ["the learned potential PET-MAD, with D3's dispersion, relaxed 32 placings, and has a work of separation of 0.26 J/m² for this one", "TiO₂ ends, before relaxing and in one cell of its face, in O₂, Ti₂ at 1.0 Å, O₂ at 1.9 Å, O₂ at 2.3 Å", "SiS₂ ends, before relaxing and in one cell of its face, in S₂, Si₂ at 1.1 Å, S₂ at 2.3 Å"], "other_endings": [], "bonding": "shortest distance across 2.95 Å (S–O, the film's atom first); contacts within 1.17 times their covalent radii and 0.7 Å of both atoms' shortest: none", "structure": {"cell_A": [[5.353, 0.0, 0.0], [0.0, 5.459, 0.0], [0.0, 0.0, 50.4]], "symbols": "O O Ti Ti O O O O Ti Ti O O O O Ti Ti O O O O Ti Ti O O O O Ti Ti O O O O Ti Ti O O O O Ti Ti O O O O Ti Ti O O S S Si Si S S S S Si Si S S S S Si Si S S S S Si Si S S", "substrate_atoms": 48, "positions_from_the_learned_potential_A": [[4.09, 4.95, 6.5], [5.28, 2.22, 6.5], [4.23, 1.0, 7.49], [5.14, 3.73, 7.49], [0.07, 0.15, 8.48], [3.95, 2.88, 8.48], [1.33, 3.52, 8.74], [2.68, 0.79, 8.74], [1.42, 5.18, 9.77], [2.59, 2.45, 9.77], [2.69, 4.19, 10.74], [1.33, 1.46, 10.74], [3.99, 2.12, 11.12], [0.02, 4.85, 11.12], [4.01, 3.83, 12.08], [5.35, 1.1, 12.08], [5.35, 2.83, 13.05], [4.01, 0.1, 13.05], [1.34, 0.79, 13.44], [2.68, 3.52, 13.44], [1.34, 2.52, 14.41], [2.68, 5.25, 14.41], [2.68, 1.52, 15.39], [1.34, 4.25, 15.39], [4.01, 4.94, 15.77], [5.35, 2.21, 15.77], [4.01, 1.21, 16.75], [5.35, 3.94, 16.75], [5.35, 0.21, 17.72], [4.01, 2.94, 17.72], [1.34, 3.62, 18.11], [2.68, 0.9, 18.11], [1.34, 5.35, 19.08], [2.68, 2.62, 19.08], [2.71, 4.34, 20.04], [1.31, 1.61, 20.04], [4.0, 2.26, 20.43], [0.02, 4.99, 20.43], [4.09, 4.0, 21.39], [5.28, 1.27, 21.4], [5.34, 2.93, 22.43], [4.03, 0.21, 22.43], [1.29, 0.86, 22.68], [2.72, 3.62, 22.66], [1.54, 2.74, 23.66], [2.48, 0.01, 23.69], [2.66, 1.56, 24.62], [1.37, 4.26, 24.63], [3.39, 1.83, 43.9], [0.7, 4.14, 43.9], [2.05, 2.98, 42.73], [4.72, 2.98, 42.72], [3.38, 4.15, 41.57], [0.71, 1.82, 41.57], [0.71, 4.55, 38.93], [3.39, 1.42, 38.93], [4.73, 0.25, 37.77], [2.05, 0.25, 37.77], [0.71, 1.42, 36.61], [3.39, 4.54, 36.61], [3.39, 1.82, 34.02], [0.71, 4.15, 34.02], [2.05, 2.98, 32.86], [4.73, 2.98, 32.86], [3.39, 4.15, 31.7], [0.71, 1.81, 31.7], [0.71, 4.54, 29.06], [3.35, 1.41, 29.09], [4.71, 0.27, 27.94], [2.03, 0.26, 27.88], [0.67, 1.47, 26.81], [3.41, 4.55, 26.75]], "relaxed_positions_A": [[4.09, 4.95, 6.5], [5.28, 2.22, 6.5], [4.23, 1.0, 7.49], [5.14, 3.73, 7.49], [0.07, 0.15, 8.48], [3.95, 2.88, 8.48], [1.33, 3.52, 8.74], [2.68, 0.79, 8.74], [1.42, 5.18, 9.77], [2.59, 2.45, 9.77], [2.69, 4.19, 10.74], [1.33, 1.46, 10.74], [3.99, 2.12, 11.12], [0.02, 4.85, 11.12], [4.01, 3.83, 12.08], [5.35, 1.1, 12.08], [5.35, 2.83, 13.05], [4.01, 0.1, 13.05], [1.34, 0.79, 13.44], [2.68, 3.52, 13.44], [1.34, 2.52, 14.41], [2.68, 5.25, 14.41], [2.68, 1.52, 15.39], [1.34, 4.25, 15.39], [4.01, 4.94, 15.77], [5.35, 2.21, 15.77], [4.01, 1.21, 16.75], [5.35, 3.94, 16.75], [5.35, 0.21, 17.72], [4.01, 2.94, 17.72], [1.34, 3.62, 18.11], [2.68, 0.9, 18.11], [1.34, 5.35, 19.08], [2.68, 2.62, 19.08], [2.7, 4.34, 20.04], [1.32, 1.61, 20.05], [4.01, 2.27, 20.43], [0.01, 5.0, 20.43], [4.08, 4.02, 21.4], [5.29, 1.29, 21.41], [5.33, 2.94, 22.43], [4.04, 0.21, 22.44], [1.31, 0.87, 22.68], [2.71, 3.62, 22.66], [1.53, 2.75, 23.67], [2.49, 0.03, 23.7], [2.67, 1.58, 24.62], [1.37, 4.28, 24.63], [3.37, 1.83, 43.87], [0.69, 4.14, 43.87], [2.03, 2.99, 42.7], [4.71, 2.99, 42.69], [3.37, 4.15, 41.53], [0.7, 1.82, 41.53], [0.7, 4.55, 38.9], [3.38, 1.42, 38.9], [4.72, 0.25, 37.74], [2.04, 0.25, 37.74], [0.7, 1.42, 36.58], [3.38, 4.54, 36.58], [3.38, 1.82, 33.99], [0.7, 4.15, 33.98], [2.04, 2.98, 32.83], [4.72, 2.98, 32.83], [3.38, 4.15, 31.67], [0.7, 1.81, 31.67], [0.71, 4.54, 29.06], [3.34, 1.42, 29.09], [4.71, 0.27, 27.95], [2.03, 0.27, 27.88], [0.66, 1.48, 26.81], [3.4, 4.55, 26.76]], "largest_force_eV_per_A": 0.029}, "run_times": ["structure search with the learned potential PET-MAD and D3 (72 atoms): 168 s on 16 vCPUs (AMD EPYC).", "r²SCAN+rVV10 potentials and edges of a bulk crystal in our DFT code, 2 runs (6 atoms): 4 to 7 s each on 16 vCPUs (AMD EPYC, Intel Xeon).", "HSE06 band edges of a bulk crystal in our DFT code, 2 runs (6 atoms): 7 to 8 s each on 16 vCPUs (AMD EPYC).", "r²SCAN+rVV10 relaxation of a slab in our DFT code, 3 runs (24 to 72 atoms): 17 to 120 s each on 16 vCPUs (AMD EPYC, Intel Xeon).", "r²SCAN+rVV10 single point of a slab in our DFT code, 3 runs (24 to 72 atoms): 8 to 71 s each on 16 vCPUs (AMD EPYC, Intel Xeon)."]}